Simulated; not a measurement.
{"formula": "Fr2Tl3Pb", "space_group": "C2/c", "property": "relaxed structure and formation energy", "method": {"name": "r²SCAN", "program": "our DFT code", "known_error": "On alloys and other crystals with few anions or none in our tests, it missed measured formation enthalpies by 0.05 eV per atom and volumes by 1.5% on average."}, "notes": ["A learned potential took the relaxation's first steps, and DFT finished it. No distortion of lower symmetry was looked for, except any that an order of spins or orbitals brings, so the crystal may be unstable against one.", "The values with spin–orbit coupling rest on a further run, with no atom moved. All the others leave it out. In our tests on six compounds, our DFT code and VASP differed by 0.01 eV per atom on average in the coupling's effect on the formation energy.", "The hull is built from a list of measured and predicted phases of these elements, in the same method. Most of those were relaxed by a learned potential and then loosely by DFT, which in a few left the potential's cell as it was.", "The states at the Fermi level are averaged over about 0.1 eV.", "A label such as Tl1 counts that element's sites, in the structure's order.", "Our list of phases has no other structure of this formula, so none was compared.", "Nearly all the compounds of Fr from which the hull is built are copies of like elements' compounds, so a missing competing phase is likelier than usual.", "Francium has no stable isotope, so this crystal is radioactive."], "caution": "Some of these results are doubtful; see the notes after them.", "values": {"formation_energy_eV_per_atom": -0.165, "energy_above_hull_meV_per_atom": 27, "band_gap_eV": 0.0, "states_at_fermi_level_per_eV_per_atom": 0.39, "unenhanced_sommerfeld_coefficient_mJ_per_K2_per_mol_of_atoms": 0.93, "density_g_per_cm3": 7.65, "volume_Å3_per_atom": 45.83, "magnetic_order": "none", "formation_energy_with_spin_orbit_eV_per_atom": -0.212, "band_gap_with_spin_orbit_eV": 0.0, "states_at_fermi_level_with_spin_orbit_per_eV_per_atom": 0.58, "dimensions_of_bonding": 3, "is_polar": false, "nearest_neighbours_Å": {"Tl–Pb": 3.2, "Tl–Tl": 3.24, "Fr–Tl": 4.0}, "neighbours": {"Fr": "6 Tl at 4.00 to 4.30 Å, 2 Pb at 4.16 and 4.18 Å and 2 Fr at 4.29 Å", "Tl1": "4 Tl at 3.24 Å, 1 Pb at 3.29 Å and 4 Fr (2 at 4.11 and 2 at 4.13 Å)", "Tl2": "2 Pb at 3.20 Å, 3 Tl (2 at 3.24 and 1 at 3.50 Å) and 4 Fr (2 at 4.00, 1 at 4.29 and 1 at 4.30 Å) [2 more Tl at 4.29 Å]", "Pb": "5 Tl (4 at 3.20 and 1 at 3.29 Å) and 4 Fr (2 at 4.16 and 2 at 4.18 Å)"}, "lowest_mixture_of_other_formulas": [{"formula": "Fr5Tl9", "space_group": "P-62m", "share_of_atoms": 0.467, "formation_energy_eV_per_atom": -0.16, "structure_is_by_analogy": true}, {"formula": "FrPb", "space_group": "I4_1/acd", "share_of_atoms": 0.333, "formation_energy_eV_per_atom": -0.351, "structure_is_by_analogy": true}, {"formula": "Tl", "share_of_atoms": 0.2}], "energy_above_that_mixture_meV_per_atom": 27}, "structure": {"cell": {"a": 15.686, "b": 8.487, "c": 8.589, "beta": 105.86}, "sites": [["Fr", "8f", 0.1599, 0.0015, 0.0803], ["Tl", "4e", 0, 0.3019, 0.25], ["Tl", "8f", 0.1161, 0.4996, 0.5579], ["Pb", "4e", 0, 0.6891, 0.25]], "relaxed_in": "r²SCAN", "before_relaxation": {"source": "a guess, made by putting other elements into another crystal's structure, with its cell estimated from like compounds, by learned potentials and a fit to DFT's volumes", "space_group": "C2/c", "cell": {"a": 15.423, "b": 8.363, "c": 8.894, "beta": 106.76}, "sites": [["Fr", "8f", 0.1584, 0.0013, 0.0804], ["Tl", "4e", 0, 0.3015, 0.25], ["Tl", "8f", 0.1191, 0.4973, 0.5586], ["Pb", "4e", 0, 0.6898, 0.25]]}}, "notes_on_the_results": {"notes": ["The formation energy is relative to bcc Fr (a calculated form, as the solid has never been made), hcp Tl and fcc Pb.", "The relaxed crystal is itself among the listed phases, one built by analogy with a form of Cs₂Tl₃Pb.", "No moments survive from a start with parallel spins. The first, coarse run had moments, which died in the relaxation.", "Spin–orbit coupling's change in the states at the Fermi level is so large that it may come from a sharp peak in the density of states, and is then unreliable."]}, "run_times": {"relaxation_and_ground_state": ["The learned potential PET-MAD, first guess at the structure, which DFT may not use (12 atoms): 20 s on 4 vCPUs (Intel Xeon).", "Our DFT code, r²SCAN single point, 2 runs (12 atoms): 31 s (72 k-points, light settings) and 2.0 min (3×3×3 k-mesh, spin-polarised) on 4 vCPUs (Intel Xeon).", "Our DFT code, r²SCAN single point (12 atoms, 72 k-points, spin-polarised, light settings): 25 s on 16 vCPUs (Intel Xeon).", "Our DFT code, r²SCAN relaxation, 3 runs (12 atoms): from 3.2 min (180 k-points, 4 steps) to 7.9 min (75 k-points, spin-polarised, 12 steps) on 16 vCPUs (Intel Xeon), summing to 17 min.", "Our DFT code, r²SCAN single point with band energies (12 atoms, 96 k-points, bands at 149 k-points): 98 s on 16 vCPUs (Intel Xeon).", "Our DFT code, r²SCAN single point with density of states (12 atoms, 48 k-points, 384-point k-mesh for the density of states): 45 s on 16 vCPUs (Intel Xeon).", "Our DFT code, r²SCAN+SOC single point with density of states (12 atoms, 48 k-points, 384-point k-mesh for the density of states): 12 min on 16 vCPUs (Intel Xeon).", "Together these used 8.6 vCPU-hours."]}}